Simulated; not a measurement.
{"material": "Pnma Cs₂S(101) on P2₁/c HfO₂(10-1)", "family": "junctions of semiconductors and insulators", "design": {"substrate": "HfO2", "film": "Cs2S", "fit": 1}, "method": "One abrupt interface between two stoichiometric slabs in vacuum, at 0 K, with the film strained to the substrate. Indices are on the axes of each space group's standard setting. Each crystal was relaxed beforehand in r²SCAN+rVV10 in VASP. The learned potential PET-MAD ranked its faces and endings, and with D3 chose the arrangement, and but for magnetic metals and some other magnets set the film's thinning and inner displacements and each slab's far face, which DFT holds as they are. r²SCAN+rVV10 in our DFT code (PAW, 480 eV, dipole correction) relaxed up to 6 Å on each side of the interface, and the same atoms of each slab alone, for up to three pairs of endings. The values are those of the pair with the highest work of separation less the cost of its two cuts, which is the potential's less what the bare slabs gain in DFT. Band edges are those of the unstrained bulk crystals in HSE06, plus any spin–orbit shift from r²SCAN in VASP, lined up by the atoms' potentials in each slab's middle, and followed to the interface along any field there.", "check_against_measurements": {"summary": "The valence offsets were compared with published measurements on 103 pairs, whatever face was measured, and the conduction offsets on 40, many of them derived from measured gaps. They were 0.91 and 0.93 eV off (root mean square). Half of the valence offsets were within 0.38 eV, but 19 missed by over 1 eV, and the worst by 3.9 eV. Sorted afterwards, those with a face that is said to be made neutral by a partly filled plane, or with a warning of a field, did no better than predicting no change, and those with a gap of over 6 eV were about 1.2 eV off. The work and the dipole are unchecked. About a fifth of the library was added after this comparison: most of its magnets, ordered alloys and semimetals, every crystal of over 24 atoms, and those with Pr, Nd or a noble gas.", "properties": {"valence offset": {"bar": "missed, with a mean error in a change of 0.92 eV, against a bar of 0.35 and 1.76 for predicting no change", "least_change_taken_as_resolved": "0.95 eV"}, "conduction offset": {"bar": "missed, with a mean error in a change of 0.70 eV, against a bar of 0.35 and 1.42 for predicting no change", "least_change_taken_as_resolved": "0.95 eV"}}}, "warnings": ["Nothing tests how far the two crystals would react in time, or whether this interface could be grown. Other faces, endings or oxygen contents can give very different values."], "caution": "Some of these results are doubtful; see the notes after them.", "substrate": {"formula": "HfO2", "space_group": "P2_1/c", "lattice_lengths_A": [5.093, 5.17, 5.267], "face": "(10-1)", "cells_in_the_ending": 1, "outer_planes_before_relaxing": "O, HfO at 0.7 Å, HfO at 1.1 Å, O₂ at 1.9 Å (the cut goes through a plane of O₂, and leaves it partly filled, with O)", "on_the_relaxed_bare_face": "each element's outermost atom lies at a depth of 0.0 Å for O and 0.9 Å for Hf", "hse06_gap_eV": 5.67, "r2scan_rvv10_gap_without_spin_orbit_coupling_eV": 4.57, "spin_orbit_coupling_included": true, "bare_ionisation_energy_eV": 7.58, "bare_electron_affinity_eV": 1.91}, "film": {"formula": "Cs2S", "space_group": "Pnma", "lattice_lengths_A": [8.469, 5.354, 10.415], "face": "(101)", "cells_in_the_ending": 1, "outer_planes_before_relaxing": "Cs, CsS at 2.2 Å", "on_the_relaxed_bare_face": "each element's outermost atom lies at a depth of 0.0 Å for Cs and 1.8 Å for S", "note": "The lattice lengths are the unstrained crystal's, and the bare levels the strained film's.", "hse06_gap_eV": 3.22, "r2scan_rvv10_gap_without_spin_orbit_coupling_eV": 2.75, "spin_orbit_coupling_included": true, "bare_ionisation_energy_eV": 2.11, "bare_electron_affinity_eV": -1.11}, "fit": "1 cell of Cs₂S(101) on 2 of HfO₂(10-1), with [010] along [010], in 69.3 Å² and 156 atoms; the film is strained by −0.2% and −3.4% in the plane and +2.1% along its normal", "values": {"valence_offset_eV": 1.69, "conduction_offset_eV": -0.75, "work_of_separation_J_per_m2": 0.99, "shortest_distance_across_A": 2.6, "interface_dipole_eV": -3.78, "alignment": "straddling (type I), with the lower conduction edge in Cs₂S and the higher valence edge in Cs₂S"}, "standard_errors": {}, "definitions": {"valence_offset_eV": "The film's valence edge less the substrate's.", "conduction_offset_eV": "The film's conduction edge less the substrate's.", "work_of_separation_J_per_m2": "The energy to part the interface into two relaxed slabs, with the film still strained.", "shortest_distance_across_A": "The shortest distance between an atom of the substrate and one of the film.", "interface_dipole_eV": "How far joining raises the film's levels against the substrate's, from where a common vacuum level puts them."}, "search": ["the learned potential PET-MAD, with D3's dispersion, relaxed 32 placings of 2 pairs of endings, and has a work of separation of 0.90 J/m² for this one", "HfO₂ ends, before relaxing and in one cell of its face, in O, HfO at 0.7 Å, HfO at 1.1 Å, O₂ at 1.9 Å (the cut goes through a plane of O₂, and leaves it partly filled, with O)", "Cs₂S ends, before relaxing and in one cell of its face, in Cs, CsS at 2.2 Å"], "other_endings": ["in the same DFT with Cs₂S ending in Cs, S at 1.5 Å, Cs at 1.9 Å, Cs at 2.5 Å, which ranks 0.14 J/m² behind: valence offset +3.45 eV, conduction offset +1.01 eV, dipole −1.37 eV and work of separation 0.87 J/m², with a bare ionisation energy of 2.75 eV for Cs₂S and S–Hf nearest across (its joined cell's furthest atom, of Cs, moved 4.23 Å; less sure, for a rearranged joined cell)"], "bonding": "shortest distance across 2.60 Å (S–Hf, the film's atom first); contacts within 1.17 times their covalent radii and 0.7 Å of both atoms' shortest: S–Hf 2.9 per nm² at 2.60–2.62 Å, Cs–O 11.5 per nm² at 2.70–3.31 Å", "structure": {"cell_A": [[5.17, 0.0, 0.0], [0.0, 13.402, 0.0], [0.0, 0.0, 56.0]], "symbols": "O Hf O O Hf O O Hf O O Hf O O Hf O O Hf O O Hf O O Hf O O Hf O O Hf O O Hf O O Hf O O Hf O O Hf O O Hf O O Hf O O Hf O O Hf O O Hf O O Hf O O Hf O O Hf O O Hf O O Hf O O Hf O O Hf O O Hf O O Hf O O Hf O O Hf O O Hf O O Hf O O Hf O O Hf O O Hf O O Hf O O Hf O O Hf O O Hf O O Hf O Cs S Cs Cs S Cs Cs S Cs Cs Cs S S Cs Cs Cs S Cs Cs S Cs Cs Cs S S Cs Cs Cs S Cs Cs S Cs Cs S Cs", "substrate_atoms": 120, "positions_from_the_learned_potential_A": [[4.76, 5.87, 6.96], [5.0, 0.94, 7.89], [3.95, 2.89, 7.86], [1.23, 2.55, 8.08], [0.09, 4.4, 8.27], [0.97, 6.37, 8.92], [3.5, 0.72, 9.12], [2.74, 2.69, 9.56], [3.85, 4.68, 9.77], [1.33, 4.21, 10.11], [2.38, 6.15, 10.32], [1.71, 1.39, 10.85], [4.29, 2.51, 11.04], [4.95, 4.4, 11.68], [3.93, 6.39, 11.83], [1.25, 5.92, 12.1], [0.21, 1.22, 12.21], [0.85, 3.14, 12.87], [3.43, 4.24, 13.04], [2.8, 6.17, 13.67], [3.84, 1.45, 13.81], [1.33, 0.97, 14.07], [2.37, 2.94, 14.21], [1.74, 4.88, 14.85], [4.32, 5.98, 15.01], [4.96, 1.21, 15.65], [3.92, 3.19, 15.79], [1.25, 2.71, 16.05], [0.21, 4.68, 16.19], [0.85, 6.62, 16.82], [3.43, 1.02, 16.99], [2.8, 2.96, 17.62], [3.84, 4.93, 17.76], [1.33, 4.45, 18.02], [2.37, 6.43, 18.16], [1.74, 1.66, 18.8], [4.32, 2.76, 18.96], [4.96, 4.7, 19.59], [3.92, 6.67, 19.73], [1.25, 6.19, 20.0], [0.21, 1.47, 20.14], [0.85, 3.4, 20.77], [3.43, 4.5, 20.93], [2.77, 6.41, 21.58], [3.85, 1.69, 21.75], [1.34, 1.24, 22.01], [2.36, 3.21, 22.1], [1.63, 5.09, 22.7], [4.11, 6.29, 23.2], [4.97, 1.45, 23.6], [3.93, 3.42, 23.7], [1.27, 2.97, 24.04], [0.19, 4.96, 24.22], [1.0, 0.19, 24.77], [3.73, 1.32, 25.2], [2.69, 3.26, 25.49], [3.9, 5.04, 25.82], [1.41, 4.86, 25.92], [2.55, 6.73, 25.76], [2.06, 2.0, 26.85], [4.76, 12.57, 6.96], [5.0, 7.64, 7.89], [3.95, 9.59, 7.86], [1.23, 9.25, 8.08], [0.09, 11.1, 8.27], [0.97, 13.07, 8.92], [3.5, 7.42, 9.12], [2.74, 9.39, 9.56], [3.85, 11.38, 9.77], [1.33, 10.91, 10.11], [2.38, 12.85, 10.32], [1.71, 8.09, 10.85], [4.29, 9.22, 11.04], [4.95, 11.1, 11.68], [3.93, 13.09, 11.83], [1.25, 12.62, 12.1], [0.21, 7.92, 12.21], [0.85, 9.84, 12.87], [3.43, 10.94, 13.04], [2.8, 12.87, 13.67], [3.84, 8.15, 13.81], [1.33, 7.67, 14.07], [2.37, 9.64, 14.21], [1.74, 11.58, 14.85], [4.32, 12.68, 15.01], [4.96, 7.91, 15.65], [3.92, 9.89, 15.79], [1.25, 9.41, 16.05], [0.21, 11.38, 16.19], [0.85, 13.32, 16.82], [3.43, 7.72, 16.99], [2.8, 9.66, 17.62], [3.84, 11.63, 17.76], [1.33, 11.15, 18.02], [2.37, 13.13, 18.16], [1.74, 8.36, 18.8], [4.32, 9.46, 18.96], [4.96, 11.4, 19.59], [3.92, 13.37, 19.73], [1.25, 12.89, 20.0], [0.21, 8.17, 20.14], [0.85, 10.11, 20.77], [3.43, 11.2, 20.93], [2.79, 13.14, 21.59], [3.84, 8.37, 21.72], [1.33, 7.94, 21.96], [2.38, 9.94, 22.08], [1.7, 11.83, 22.75], [4.26, 12.97, 23.05], [4.98, 8.21, 23.49], [3.93, 10.11, 23.65], [1.31, 9.66, 23.98], [0.21, 11.68, 24.23], [1.12, 6.91, 24.47], [3.95, 8.12, 25.23], [2.72, 9.95, 25.44], [3.84, 11.73, 25.69], [1.37, 11.38, 25.94], [2.47, 13.34, 26.16], [1.99, 8.43, 26.69], [2.71, 0.39, 49.04], [0.12, 1.06, 47.1], [2.74, 3.88, 46.85], [2.72, 7.92, 46.03], [0.14, 5.7, 45.38], [2.72, 13.02, 45.03], [0.14, 2.57, 43.97], [2.72, 10.11, 43.39], [0.14, 8.06, 42.95], [2.73, 5.11, 42.43], [0.14, 12.05, 42.09], [2.73, 1.58, 41.98], [0.14, 6.0, 40.24], [2.73, 8.93, 40.13], [0.14, 2.52, 39.76], [2.73, 12.97, 39.23], [0.14, 10.87, 38.7], [2.72, 5.08, 38.25], [0.14, 7.83, 37.26], [2.73, 2.04, 36.8], [0.14, 13.34, 36.28], [2.73, 10.39, 35.75], [0.14, 3.98, 35.38], [2.73, 6.91, 35.27], [0.14, 11.33, 33.53], [2.71, 1.02, 33.44], [0.16, 7.84, 32.94], [2.71, 4.95, 32.26], [0.12, 2.83, 32.08], [2.72, 10.53, 31.47], [0.13, 13.24, 30.8], [2.87, 7.59, 30.2], [0.28, 6.18, 28.77], [0.06, 10.11, 28.26], [2.66, 12.81, 28.59], [4.86, 2.38, 28.32]], "relaxed_positions_A": [[4.76, 5.87, 6.96], [5.0, 0.94, 7.89], [3.95, 2.89, 7.86], [1.23, 2.55, 8.08], [0.09, 4.4, 8.27], [0.97, 6.37, 8.92], [3.5, 0.72, 9.12], [2.74, 2.69, 9.56], [3.85, 4.68, 9.77], [1.33, 4.21, 10.11], [2.38, 6.15, 10.32], [1.71, 1.39, 10.85], [4.29, 2.51, 11.04], [4.95, 4.4, 11.68], [3.93, 6.39, 11.83], [1.25, 5.92, 12.1], [0.21, 1.22, 12.21], [0.85, 3.14, 12.87], [3.43, 4.24, 13.04], [2.8, 6.17, 13.67], [3.84, 1.45, 13.81], [1.33, 0.97, 14.07], [2.37, 2.94, 14.21], [1.74, 4.88, 14.85], [4.32, 5.98, 15.01], [4.96, 1.21, 15.65], [3.92, 3.19, 15.79], [1.25, 2.71, 16.05], [0.21, 4.68, 16.19], [0.85, 6.62, 16.82], [3.43, 1.02, 16.99], [2.8, 2.96, 17.62], [3.84, 4.93, 17.76], [1.33, 4.45, 18.02], [2.37, 6.43, 18.16], [1.74, 1.66, 18.8], [4.32, 2.76, 18.96], [4.96, 4.7, 19.59], [3.92, 6.67, 19.73], [1.25, 6.19, 20.0], [0.21, 1.47, 20.14], [0.85, 3.4, 20.77], [3.43, 4.5, 20.93], [2.79, 6.42, 21.61], [3.84, 1.73, 21.71], [1.34, 1.25, 21.99], [2.37, 3.24, 22.12], [1.69, 5.13, 22.75], [4.25, 6.27, 23.07], [4.96, 1.5, 23.56], [3.94, 3.45, 23.7], [1.27, 2.99, 24.04], [0.21, 5.0, 24.28], [0.93, 0.25, 24.75], [3.64, 1.29, 25.07], [2.7, 3.29, 25.49], [3.88, 5.09, 25.79], [1.4, 4.8, 25.98], [2.48, 6.78, 26.14], [2.18, 1.99, 26.88], [4.76, 12.57, 6.96], [5.0, 7.64, 7.89], [3.95, 9.59, 7.86], [1.23, 9.25, 8.08], [0.09, 11.1, 8.27], [0.97, 13.07, 8.92], [3.5, 7.42, 9.12], [2.74, 9.39, 9.56], [3.85, 11.38, 9.77], [1.33, 10.91, 10.11], [2.38, 12.85, 10.32], [1.71, 8.09, 10.85], [4.29, 9.22, 11.04], [4.95, 11.1, 11.68], [3.93, 13.09, 11.83], [1.25, 12.62, 12.1], [0.21, 7.92, 12.21], [0.85, 9.84, 12.87], [3.43, 10.94, 13.04], [2.8, 12.87, 13.67], [3.84, 8.15, 13.81], [1.33, 7.67, 14.07], [2.37, 9.64, 14.21], [1.74, 11.58, 14.85], [4.32, 12.68, 15.01], [4.96, 7.91, 15.65], [3.92, 9.89, 15.79], [1.25, 9.41, 16.05], [0.21, 11.38, 16.19], [0.85, 13.32, 16.82], [3.43, 7.72, 16.99], [2.8, 9.66, 17.62], [3.84, 11.63, 17.76], [1.33, 11.15, 18.02], [2.37, 13.13, 18.16], [1.74, 8.36, 18.8], [4.32, 9.46, 18.96], [4.96, 11.4, 19.59], [3.92, 13.37, 19.73], [1.25, 12.89, 20.0], [0.21, 8.17, 20.14], [0.85, 10.11, 20.77], [3.43, 11.2, 20.93], [2.79, 13.15, 21.59], [3.84, 8.38, 21.72], [1.34, 7.93, 21.97], [2.39, 9.91, 22.07], [1.73, 11.84, 22.75], [4.3, 12.99, 22.96], [4.99, 8.16, 23.56], [3.95, 10.11, 23.63], [1.28, 9.67, 23.91], [0.18, 11.69, 24.14], [1.04, 6.94, 24.7], [3.79, 8.06, 25.2], [2.67, 10.0, 25.36], [3.81, 11.81, 25.63], [1.32, 11.44, 25.83], [2.42, 13.31, 26.07], [1.93, 8.73, 26.66], [2.49, -0.46, 48.61], [-0.1, 0.2, 46.66], [2.52, 3.02, 46.42], [2.51, 7.06, 45.59], [-0.08, 4.84, 44.94], [2.51, 12.16, 44.59], [-0.07, 1.72, 43.53], [2.51, 9.25, 42.96], [-0.08, 7.2, 42.51], [2.51, 4.25, 41.99], [-0.08, 11.19, 41.65], [2.51, 0.72, 41.54], [-0.08, 5.14, 39.8], [2.51, 8.07, 39.69], [-0.08, 1.66, 39.32], [2.51, 12.12, 38.8], [-0.07, 10.01, 38.27], [2.51, 4.22, 37.81], [-0.08, 6.97, 36.82], [2.51, 1.18, 36.36], [-0.07, 12.48, 35.84], [2.51, 9.53, 35.31], [-0.08, 3.12, 34.94], [2.51, 6.05, 34.83], [-0.08, 10.47, 33.09], [2.49, 0.5, 33.02], [-0.07, 7.04, 32.79], [2.54, 4.39, 31.51], [-0.07, 2.37, 31.69], [2.48, 9.65, 30.85], [-0.14, 12.62, 30.67], [2.69, 6.77, 28.75], [0.09, 4.87, 28.54], [-0.16, 9.88, 27.95], [2.4, 12.54, 28.55], [4.9, 1.47, 28.12]], "largest_force_eV_per_A": 0.07}, "notes_on_the_results": {"warnings": ["HfO₂'s bare levels, and so the dipole, are those of its partly filled plane, and may be far from a real surface's. So may the line-up, where the crystals hardly bond.", "Alone, the slab of Cs₂S has states deep in its gap, as a face that isn't fully reconstructed does. Its bare levels, the dipole and the work may therefore be far from a real surface's, and so may the line-up where the crystals hardly bond.", "The joined cell has rearranged, moving an atom of Cs in Cs₂S by 3.4 Å, and another search could end elsewhere."]}, "run_times": ["structure search with the learned potential PET-MAD and D3 (156 atoms): 581 s on 16 vCPUs (AMD EPYC).", "r²SCAN+rVV10 potentials and edges of a bulk crystal in our DFT code, 2 runs (12 atoms): 11 to 13 s each on 16 vCPUs (AMD EPYC).", "HSE06 band edges of a bulk crystal in our DFT code, 2 runs (12 atoms): 7 to 9 s each on 16 vCPUs (AMD EPYC).", "r²SCAN+rVV10 relaxation of a slab in our DFT code, 5 runs (36 to 156 atoms): 47 to 1,682 s each on 16 vCPUs (Intel Xeon).", "r²SCAN+rVV10 single point of a slab in our DFT code, 5 runs (36 to 156 atoms): 22 to 315 s each on 16 vCPUs (Intel Xeon)."]}